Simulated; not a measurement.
{"material": "I4₁/amd Mo₂N(101) on Cm ScAl₃N₄(010) [wurtzite (11-20)]", "family": "metals on semiconductors and insulators", "design": {"substrate": "ScAl3N4", "film": "Mo2N", "fit": 1}, "method": "One abrupt interface between two stoichiometric slabs in vacuum, at 0 K, with the film strained to the substrate. Indices are on the axes of each space group's standard setting. Each crystal was relaxed beforehand in r²SCAN+rVV10 in VASP. The learned potential PET-MAD ranked its faces and endings, and with D3 chose the arrangement, and but for magnetic metals and some other magnets set the film's thinning and inner displacements and each slab's far face, which DFT holds as they are. r²SCAN+rVV10 in our DFT code (PAW, 480 eV, dipole correction) relaxed up to 6 Å on each side of the interface, and the same atoms of each slab alone, for up to three pairs of endings. The values are those of the pair with the highest work of separation less the cost of its two cuts, which is the potential's less what the bare slabs gain in DFT. Band edges are those of the unstrained bulk crystals in HSE06, plus any spin–orbit shift from r²SCAN in VASP, lined up by the atoms' potentials in each slab's middle, and followed to the interface along any field there.", "check_against_measurements": {"summary": "The barriers were compared with published measurements on 249 pairs, whatever face was measured and with a pair's two barriers related by its measured gap, and were 0.45 eV off for electrons and 0.53 for holes (root mean square), with the largest misses on wide gaps. Their differences between two substrates under one metal beat predicting none, though for electrons only narrowly without the gaps of over 5 eV, but those between two metals on one substrate didn't: they were 0.44 eV off against 0.38, though 70% of those measured at 0.2 eV or more had the right sign. The works were compared with those of 62 pairs, mostly from liquid drops on ceramics or glass and then raised by 28% (the median by which the solid metals' calculated surface energies exceed their liquids' measured surface tensions), and were 0.76 J/m² too high on average, most of all on nitrides, SiC and diamond, and their differences were worse than predicting none (1.04 against 0.54 J/m²). The dipole is unchecked. Where two metals' barriers were calculated to differ by 0.65 eV or more, the measured difference was typically a third of that, so a ranking of metals is the calculation's, and may not hold in real contacts. The 25 electron barriers that were calculated at 0.6 eV or less, with 1.5 eV or more for holes, were 0.5 eV too low on average. About a fifth of the library was added after this comparison: most of its magnets, ordered alloys and semimetals, every crystal of over 24 atoms, and those with Pr, Nd or a noble gas. Eleven electron barriers with those metals, seven of them Cr's, were then 0.77 eV off, or 0.43 without Cr on BN, which was 2.2 eV too low. Three more were stopped unfinished.", "properties": {"electron barrier": {"bar": "missed, with an error in a change of substrate of 0.63 eV, against a bar of 0.40 and 1.31 for predicting no change", "least_change_taken_as_resolved": "0.65 eV"}, "hole barrier": {"bar": "missed, with an error in a change of substrate of 0.80 eV, against a bar of 0.40 and 1.71 for predicting no change", "least_change_taken_as_resolved": "0.8 eV"}}, "failed": {"a barrier's change between two metals on one substrate": "an error of 0.44 eV, against a bar of 0.40 and 0.38 for predicting no change", "work of separation": "an error in a change of 1.04 J/m², against a bar of 0.45 and 0.54 for predicting no change"}}, "known_limit": "Against measurements of liquid metals on crystals with a gap, this method's works of separation did worse than predicting no change. They are those of ideal, clean faces, and can be many times the measured ones, above all on diamond, SiC and nitrides. Our DFT code often warns that a k-mesh, which is shifted off Γ, lacks the crystal's symmetry. For 107 bulk crystals with that warning, the HSE06 gaps were within 0.1 eV of VASP's. Its effect on the slabs is untested.", "warnings": ["ScAl₃N₄ is a small ordered cell, which stands for a crystal whose mixed atoms are usually disordered. Its gap and band edges may differ from a random one's by a few tenths of an eV.", "Nothing tests how far the two crystals would react in time, or whether this interface could be grown. Other faces, endings or oxygen contents can give very different values."], "caution": "Some of these results are doubtful; see the notes after them.", "substrate": {"formula": "ScAl3N4", "space_group": "Cm", "lattice_lengths_A": [11.554, 3.202, 5.592], "face": "(010)", "cells_in_the_ending": 1, "outer_planes_before_relaxing": "ScAl₃N₄, ScAl₃N₄ at 1.6 Å", "on_the_relaxed_bare_face": "each element's outermost atom lies at a depth of 0.0 Å for Sc, 0.1 Å for N and 0.4 Å for Al", "hse06_gap_eV": 5.04, "r2scan_rvv10_gap_without_spin_orbit_coupling_eV": 4.23, "spin_orbit_coupling_included": false, "bare_ionisation_energy_eV": 6.02, "bare_electron_affinity_eV": 0.98}, "film": {"formula": "Mo2N", "space_group": "I4_1/amd", "lattice_lengths_A": [4.255, 4.255, 7.913], "face": "(101)", "cells_in_the_ending": 1, "outer_planes_before_relaxing": "Mo, Mo at 0.8 Å, MoN at 1.8 Å, MoN at 2.8 Å", "on_the_relaxed_bare_face": "each element's outermost atom lies at a depth of 0.0 Å for Mo and 1.1 Å for N", "note": "The lattice lengths are the unstrained crystal's, and the bare levels the strained film's.", "bare_work_function_eV": 3.57}, "fit": "6 cells of Mo₂N(101) on 2 of ScAl₃N₄(010), with [11-1] along [101], in 113.1 Å² and 336 atoms; the film is strained by +2.6% and −3.9% in the plane and −0.1% along its normal", "values": {"electron_barrier_eV": 2.14, "hole_barrier_eV": 2.9, "work_of_separation_J_per_m2": 3.0, "shortest_distance_across_A": 1.98, "interface_dipole_eV": 0.44}, "standard_errors": {"work_of_separation_J_per_m2": 0.14, "electron_barrier_eV": 0.08, "hole_barrier_eV": 0.08, "interface_dipole_eV": 0.07, "shortest_distance_across_A": 0.04}, "definitions": {"electron_barrier_eV": "The substrate's conduction edge less the Fermi level.", "hole_barrier_eV": "The Fermi level less the substrate's valence edge.", "work_of_separation_J_per_m2": "The energy to part the interface into two relaxed slabs, with the film still strained.", "shortest_distance_across_A": "The shortest distance between an atom of the substrate and one of the film.", "interface_dipole_eV": "How far joining raises the film's levels against the substrate's, from where a common vacuum level puts them.", "standard_errors": "Rough allowances for tied endings, a field in a slab, charge in r²SCAN's bands or a semimetal's gap on the k-mesh. They aren't statistical, and leave out the method's own error."}, "search": ["the learned potential PET-MAD, with D3's dispersion, relaxed 96 placings of 3 pairs of endings, and has a work of separation of 3.15 J/m² for this one", "ScAl₃N₄ ends, before relaxing and in one cell of its face, in ScAl₃N₄, ScAl₃N₄ at 1.6 Å", "Mo₂N ends, before relaxing and in one cell of its face, in Mo, Mo at 0.8 Å, MoN at 1.8 Å, MoN at 2.8 Å", "ScAl₃N₄'s indices are on its ordered cell's axes, and its (010) is the (11-20) face of its parent wurtzite"], "other_endings": ["in the same DFT with Mo₂N ending in MoN, Mo at 1.0 Å, Mo at 1.8 Å, MoN at 2.8 Å, which ranks 0.08 J/m² behind: electron barrier 2.31 eV, hole barrier 2.73 eV, dipole +0.59 eV and work of separation 2.72 J/m², with a bare work function of 3.88 eV for Mo₂N and N–Al nearest across (its joined cell's furthest atom, of Mo, moved 0.82 Å)", "in the same DFT with Mo₂N ending in MoN, MoN at 1.0 Å, Mo at 2.0 Å, Mo at 2.8 Å, which ranks 0.62 J/m² behind: electron barrier 2.27 eV, hole barrier 2.77 eV, dipole +0.71 eV and work of separation 2.38 J/m², with a bare work function of 3.97 eV for Mo₂N and N–Al nearest across (its joined cell's furthest atom, of Sc, moved 0.56 Å)", "another pair of endings ties with the first, in this ranking or in the potential's alone, so its values could have come first"], "bonding": "shortest distance across 1.98 Å (Mo–N, the film's atom first); contacts within 1.17 times their covalent radii and 0.7 Å of both atoms' shortest: Mo–N 10.6 per nm² at 1.98–2.49 Å, Mo–Al 8.0 per nm² at 2.56–3.14 Å, Mo–Sc 2.7 per nm² at 2.69–3.23 Å", "structure": {"cell_A": [[0.0, 10.111, 0.0], [-11.184, 0.0, 0.0], [0.0, 0.0, 48.0]], "symbols": "Sc Al Al Al N N N N Sc Al Al Al N N N N Sc Al Al Al N N N N Sc Al Al Al N N N N Sc Al Al Al N N N N Sc Al Al Al N N N N Sc Al Al Al N N N N Sc Al Al Al N N N N Sc Al Al Al N N N N Sc Al Al Al N N N N Sc Al Al Al N N N N Sc Al Al Al N N N N Sc Al Al Al N N N N Sc Al Al Al N N N N Sc Al Al Al N N N N Sc Al Al Al N N N N Sc Al Al Al N N N N Sc Al Al Al N N N N Sc Al Al Al N N N N Sc Al Al Al N N N N Sc Al Al Al N N N N Sc Al Al Al N N N N Sc Al Al Al N N N N Sc Al Al Al N N N N Mo N N Mo Mo Mo Mo N N Mo Mo Mo Mo N N Mo Mo Mo Mo N N Mo Mo Mo Mo N N Mo Mo Mo Mo N N Mo Mo Mo Mo N N Mo Mo Mo Mo N N Mo Mo Mo Mo N N Mo Mo Mo Mo N N Mo Mo Mo Mo N N Mo Mo Mo Mo N N Mo Mo Mo Mo N N Mo Mo Mo Mo N N Mo Mo Mo Mo N N Mo Mo Mo Mo N N Mo Mo Mo Mo N N Mo Mo Mo Mo N N Mo Mo Mo Mo N N Mo Mo Mo Mo N N Mo Mo Mo Mo N N Mo Mo Mo Mo N N Mo Mo Mo Mo N N Mo Mo Mo Mo N N Mo Mo Mo", "substrate_atoms": 192, "positions_from_the_learned_potential_A": [[-2.88, 4.99, 7.33], [-1.11, 2.71, 7.91], [-2.58, 0.13, 7.78], [-1.18, 7.66, 7.82], [-0.95, 4.47, 7.62], [-2.73, 1.93, 7.7], [-1.04, 9.41, 7.42], [-2.81, 6.93, 7.7], [-5.57, 10.06, 9.01], [-3.72, 7.6, 9.15], [-5.61, 5.1, 9.11], [-3.76, 2.55, 9.16], [-3.59, 9.51, 9.15], [-5.59, 7.06, 9.16], [-3.86, 4.41, 9.03], [-5.59, 2.03, 9.21], [-2.82, 5.04, 10.69], [-0.91, 2.62, 10.8], [-2.75, 0.04, 10.76], [-0.96, 7.6, 10.78], [-0.82, 4.52, 10.75], [-2.77, 2.01, 10.76], [-1.01, 9.48, 10.69], [-2.81, 7.12, 10.77], [-5.59, 10.11, 12.34], [-3.69, 7.68, 12.34], [-5.56, 5.11, 12.34], [-3.73, 2.54, 12.34], [-3.59, 9.58, 12.34], [-5.55, 7.07, 12.34], [-3.83, 4.41, 12.34], [-5.59, 2.08, 12.34], [-2.79, 5.05, 13.94], [-0.89, 2.63, 13.94], [-2.76, 0.05, 13.94], [-0.93, 7.6, 13.94], [-0.8, 4.53, 13.94], [-2.76, 2.01, 13.94], [-1.04, 9.47, 13.94], [-2.79, 7.13, 13.94], [-5.59, 10.11, 15.54], [-3.69, 7.68, 15.54], [-5.56, 5.11, 15.54], [-3.73, 2.54, 15.54], [-3.59, 9.58, 15.54], [-5.55, 7.07, 15.54], [-3.83, 4.41, 15.54], [-5.59, 2.08, 15.54], [-2.79, 5.05, 17.14], [-0.89, 2.63, 17.14], [-2.76, 0.05, 17.14], [-0.93, 7.6, 17.14], [-0.8, 4.53, 17.14], [-2.76, 2.01, 17.14], [-1.04, 9.47, 17.14], [-2.79, 7.13, 17.14], [-5.59, 10.11, 18.74], [-3.69, 7.68, 18.74], [-5.56, 5.11, 18.74], [-3.73, 2.54, 18.74], [-3.59, 9.58, 18.74], [-5.55, 7.07, 18.74], [-3.83, 4.41, 18.74], [-5.59, 2.08, 18.74], [-2.8, 5.03, 20.37], [-0.9, 2.6, 20.34], [-2.75, 0.04, 20.33], [-0.94, 7.59, 20.32], [-0.8, 4.5, 20.35], [-2.77, 2.01, 20.37], [-1.03, 9.46, 20.36], [-2.79, 7.11, 20.33], [-5.58, 0.04, 21.93], [-3.69, 7.65, 21.91], [-5.56, 5.11, 21.91], [-3.74, 2.56, 21.95], [-3.61, 9.56, 21.92], [-5.55, 7.07, 21.86], [-3.83, 4.43, 22.05], [-5.6, 2.11, 21.91], [-2.8, 4.94, 23.72], [-0.9, 2.47, 23.61], [-2.76, 0.04, 23.48], [-0.96, 7.49, 23.46], [-0.79, 4.39, 23.54], [-2.78, 2.0, 23.6], [-1.08, 9.36, 23.54], [-2.79, 7.02, 23.51], [-5.69, 9.95, 25.24], [-3.64, 7.61, 25.1], [-5.61, 5.25, 24.96], [-3.73, 2.45, 25.27], [-3.64, 9.54, 25.01], [-5.5, 7.16, 24.83], [-3.99, 4.43, 25.43], [-5.59, 1.98, 24.95], [-8.47, 4.99, 7.33], [-6.7, 2.71, 7.91], [-8.17, 0.13, 7.78], [-6.78, 7.66, 7.82], [-6.54, 4.47, 7.62], [-8.33, 1.93, 7.7], [-6.63, 9.41, 7.42], [-8.4, 6.93, 7.7], [-11.16, 10.06, 9.01], [-9.32, 7.6, 9.15], [-0.02, 5.1, 9.11], [-9.35, 2.55, 9.16], [-9.18, 9.51, 9.15], [-11.18, 7.06, 9.16], [-9.46, 4.41, 9.03], [-11.18, 2.03, 9.21], [-8.41, 5.04, 10.69], [-6.5, 2.62, 10.8], [-8.34, 0.04, 10.76], [-6.55, 7.6, 10.78], [-6.41, 4.52, 10.75], [-8.36, 2.01, 10.76], [-6.6, 9.48, 10.69], [-8.4, 7.12, 10.77], [-11.18, 10.11, 12.34], [-9.28, 7.68, 12.34], [-11.15, 5.11, 12.34], [-9.32, 2.54, 12.34], [-9.19, 9.58, 12.34], [-11.14, 7.07, 12.34], [-9.43, 4.41, 12.34], [-11.18, 2.08, 12.34], [-8.39, 5.05, 13.94], [-6.48, 2.63, 13.94], [-8.35, 0.05, 13.94], [-6.53, 7.6, 13.94], [-6.39, 4.53, 13.94], [-8.35, 2.01, 13.94], [-6.63, 9.47, 13.94], [-8.39, 7.13, 13.94], [-11.18, 10.11, 15.54], [-9.28, 7.68, 15.54], [-11.15, 5.11, 15.54], [-9.32, 2.54, 15.54], [-9.19, 9.58, 15.54], [-11.14, 7.07, 15.54], [-9.43, 4.41, 15.54], [-11.18, 2.08, 15.54], [-8.39, 5.05, 17.14], [-6.48, 2.63, 17.14], [-8.35, 0.05, 17.14], [-6.53, 7.6, 17.14], [-6.39, 4.53, 17.14], [-8.35, 2.01, 17.14], [-6.63, 9.47, 17.14], [-8.39, 7.13, 17.14], [-11.18, 10.11, 18.74], [-9.28, 7.68, 18.74], [-11.15, 5.11, 18.74], [-9.32, 2.54, 18.74], [-9.19, 9.58, 18.74], [-11.14, 7.07, 18.74], [-9.43, 4.41, 18.74], [-11.18, 2.08, 18.74], [-8.4, 5.05, 20.37], [-6.49, 2.64, 20.31], [-8.36, 0.06, 20.32], [-6.53, 7.61, 20.29], [-6.4, 4.53, 20.34], [-8.36, 2.02, 20.34], [-6.63, 9.48, 20.36], [-8.38, 7.12, 20.31], [-0.0, 10.09, 21.98], [-9.3, 7.67, 21.85], [-11.15, 5.05, 21.94], [-9.36, 2.58, 21.89], [-9.2, 9.58, 21.92], [-11.15, 7.01, 21.91], [-9.4, 4.44, 22.05], [-0.01, 2.05, 21.97], [-8.48, 5.08, 23.73], [-6.53, 2.64, 23.45], [-8.39, 0.13, 23.48], [-6.55, 7.67, 23.35], [-6.48, 4.55, 23.51], [-8.4, 2.07, 23.48], [-6.67, 9.53, 23.53], [-8.35, 7.13, 23.4], [-0.21, 9.45, 25.33], [-9.11, 7.8, 24.92], [-0.22, 4.96, 25.21], [-9.42, 2.61, 24.98], [-9.24, 9.63, 25.06], [-11.08, 7.06, 25.09], [-9.55, 4.4, 25.51], [-11.14, 1.72, 25.24], [-0.21, 4.44, 40.4], [-9.54, 5.3, 40.67], [-10.61, 2.71, 39.79], [-8.8, 3.66, 39.63], [-9.9, 6.15, 38.79], [-11.07, 3.74, 37.87], [-1.08, 6.45, 36.95], [-10.3, 7.06, 36.88], [-0.33, 4.72, 36.0], [-9.53, 5.32, 35.96], [-10.74, 2.99, 35.08], [-0.71, 5.59, 34.06], [-9.37, 4.94, 33.18], [-11.12, 3.86, 33.17], [-1.16, 6.61, 32.22], [-10.37, 7.21, 32.21], [-0.4, 4.83, 31.31], [-9.03, 4.15, 30.38], [-10.19, 6.68, 29.37], [-0.87, 5.89, 29.56], [-9.35, 4.95, 28.35], [-0.07, 4.23, 28.64], [-1.15, 6.93, 26.97], [-9.8, 6.26, 26.8], [-3.94, 7.81, 40.4], [-2.08, 8.67, 40.67], [-3.16, 6.08, 39.79], [-1.34, 7.03, 39.63], [-2.45, 9.52, 38.79], [-3.61, 7.11, 37.87], [-4.81, 9.82, 36.95], [-2.84, 0.32, 36.88], [-4.05, 8.09, 36.0], [-2.08, 8.69, 35.96], [-3.29, 6.36, 35.08], [-4.43, 8.96, 34.06], [-1.91, 8.31, 33.18], [-3.66, 7.23, 33.17], [-4.89, 9.98, 32.22], [-2.91, 0.47, 32.21], [-4.1, 8.25, 31.35], [-1.55, 7.63, 30.39], [-2.65, 10.03, 29.53], [-4.42, 8.88, 29.45], [-1.99, 8.35, 28.32], [-3.71, 7.26, 28.06], [-5.05, 9.94, 27.88], [-2.65, 9.67, 26.73], [-0.21, 9.5, 40.4], [-9.54, 0.24, 40.67], [-10.61, 7.77, 39.79], [-8.8, 8.72, 39.63], [-9.9, 1.09, 38.79], [-11.07, 8.79, 37.87], [-1.08, 1.4, 36.95], [-10.3, 2.0, 36.88], [-0.33, 9.77, 36.0], [-9.53, 0.26, 35.96], [-10.74, 8.04, 35.08], [-0.71, 0.53, 34.06], [-9.37, 10.0, 33.18], [-11.12, 8.91, 33.17], [-1.16, 1.56, 32.22], [-10.37, 2.15, 32.21], [-0.38, 9.9, 31.27], [-9.07, 9.31, 30.43], [-10.2, 1.75, 29.51], [-0.81, 0.78, 29.26], [-9.43, 0.02, 28.54], [-0.04, 9.1, 28.43], [-1.03, 1.64, 27.1], [-9.57, 0.75, 26.71], [-3.94, 2.76, 40.4], [-2.08, 3.61, 40.67], [-3.16, 1.03, 39.79], [-1.34, 1.98, 39.63], [-2.45, 4.46, 38.79], [-3.61, 2.05, 37.87], [-4.81, 4.77, 36.95], [-2.84, 5.38, 36.88], [-4.05, 3.03, 36.0], [-2.08, 3.63, 35.96], [-3.29, 1.3, 35.08], [-4.43, 3.9, 34.06], [-1.91, 3.26, 33.18], [-3.66, 2.17, 33.17], [-4.89, 4.93, 32.22], [-2.91, 5.52, 32.21], [-4.11, 3.17, 31.29], [-1.54, 2.44, 30.34], [-2.61, 4.83, 29.52], [-4.51, 3.99, 29.37], [-1.81, 3.23, 28.23], [-3.68, 2.26, 28.25], [-4.94, 4.73, 27.44], [-2.43, 4.6, 26.82], [-7.67, 6.13, 40.4], [-5.81, 6.98, 40.67], [-6.89, 4.4, 39.79], [-5.07, 5.35, 39.63], [-6.18, 7.83, 38.79], [-7.34, 5.42, 37.87], [-8.54, 8.14, 36.95], [-6.57, 8.75, 36.88], [-7.78, 6.4, 36.0], [-5.81, 7.0, 35.96], [-7.01, 4.67, 35.08], [-8.16, 7.28, 34.06], [-5.64, 6.63, 33.18], [-7.39, 5.54, 33.17], [-8.62, 8.3, 32.22], [-6.64, 8.89, 32.21], [-7.82, 6.53, 31.34], [-5.28, 5.71, 30.39], [-6.39, 8.21, 29.56], [-8.35, 7.61, 29.47], [-5.59, 6.49, 28.49], [-7.53, 5.81, 28.71], [-8.46, 8.39, 27.56], [-6.11, 7.31, 26.75], [-7.67, 1.07, 40.4], [-5.81, 1.93, 40.67], [-6.89, 9.45, 39.79], [-5.07, 0.29, 39.63], [-6.18, 2.78, 38.79], [-7.34, 0.37, 37.87], [-8.54, 3.08, 36.95], [-6.57, 3.69, 36.88], [-7.78, 1.35, 36.0], [-5.81, 1.95, 35.96], [-7.01, 9.73, 35.08], [-8.16, 2.22, 34.06], [-5.64, 1.57, 33.18], [-7.39, 0.49, 33.17], [-8.62, 3.24, 32.22], [-6.64, 3.84, 32.21], [-7.87, 1.49, 31.32], [-5.19, 0.67, 30.35], [-6.46, 3.4, 29.56], [-8.27, 2.45, 29.41], [-5.66, 1.72, 28.55], [-7.47, 0.7, 28.51], [-8.56, 3.19, 27.43], [-6.2, 2.46, 26.76]], "relaxed_positions_A": [[-2.88, 4.99, 7.33], [-1.11, 2.71, 7.91], [-2.58, 0.13, 7.78], [-1.18, 7.66, 7.82], [-0.95, 4.47, 7.62], [-2.73, 1.93, 7.7], [-1.04, 9.41, 7.42], [-2.81, 6.93, 7.7], [-5.57, 10.06, 9.01], [-3.72, 7.6, 9.15], [-5.61, 5.1, 9.11], [-3.76, 2.55, 9.16], [-3.59, 9.51, 9.15], [-5.59, 7.06, 9.16], [-3.86, 4.41, 9.03], [-5.59, 2.03, 9.21], [-2.82, 5.04, 10.69], [-0.91, 2.62, 10.8], [-2.75, 0.04, 10.76], [-0.96, 7.6, 10.78], [-0.82, 4.52, 10.75], [-2.77, 2.01, 10.76], [-1.01, 9.48, 10.69], [-2.81, 7.12, 10.77], [-5.59, 10.11, 12.34], [-3.69, 7.68, 12.34], [-5.56, 5.11, 12.34], [-3.73, 2.54, 12.34], [-3.59, 9.58, 12.34], [-5.55, 7.07, 12.34], [-3.83, 4.41, 12.34], [-5.59, 2.08, 12.34], [-2.79, 5.05, 13.94], [-0.89, 2.63, 13.94], [-2.76, 0.05, 13.94], [-0.93, 7.6, 13.94], [-0.8, 4.53, 13.94], [-2.76, 2.01, 13.94], [-1.04, 9.47, 13.94], [-2.79, 7.13, 13.94], [-5.59, 10.11, 15.54], [-3.69, 7.68, 15.54], [-5.56, 5.11, 15.54], [-3.73, 2.54, 15.54], [-3.59, 9.58, 15.54], [-5.55, 7.07, 15.54], [-3.83, 4.41, 15.54], [-5.59, 2.08, 15.54], [-2.79, 5.05, 17.14], [-0.89, 2.63, 17.14], [-2.76, 0.05, 17.14], [-0.93, 7.6, 17.14], [-0.8, 4.53, 17.14], [-2.76, 2.01, 17.14], [-1.04, 9.47, 17.14], [-2.79, 7.13, 17.14], [-5.59, 10.11, 18.74], [-3.69, 7.68, 18.74], [-5.56, 5.11, 18.74], [-3.73, 2.54, 18.74], [-3.59, 9.58, 18.74], [-5.55, 7.07, 18.74], [-3.83, 4.41, 18.74], [-5.59, 2.08, 18.74], [-2.81, 5.01, 20.4], [-0.9, 2.6, 20.35], [-2.76, 0.05, 20.33], [-0.95, 7.59, 20.33], [-0.8, 4.5, 20.35], [-2.77, 2.02, 20.36], [-1.03, 9.47, 20.36], [-2.79, 7.1, 20.32], [-5.6, 0.02, 21.97], [-3.7, 7.64, 21.91], [-5.58, 5.12, 21.95], [-3.76, 2.56, 21.97], [-3.63, 9.55, 21.89], [-5.57, 7.08, 21.88], [-3.85, 4.42, 22.06], [-5.62, 2.09, 21.92], [-2.82, 4.91, 23.77], [-0.92, 2.46, 23.6], [-2.79, 0.04, 23.46], [-0.98, 7.46, 23.47], [-0.81, 4.38, 23.52], [-2.8, 2.0, 23.57], [-1.13, 9.33, 23.5], [-2.8, 6.97, 23.46], [-5.69, 9.96, 25.26], [-3.6, 7.58, 25.08], [-5.65, 5.24, 25.05], [-3.69, 2.41, 25.31], [-3.67, 9.51, 24.94], [-5.5, 7.16, 24.9], [-3.99, 4.45, 25.51], [-5.58, 2.0, 24.98], [-8.47, 4.99, 7.33], [-6.7, 2.71, 7.91], [-8.17, 0.13, 7.78], [-6.78, 7.66, 7.82], [-6.54, 4.47, 7.62], [-8.33, 1.93, 7.7], [-6.63, 9.41, 7.42], [-8.4, 6.93, 7.7], [-11.16, 10.06, 9.01], [-9.32, 7.6, 9.15], [-0.02, 5.1, 9.11], [-9.35, 2.55, 9.16], [-9.18, 9.51, 9.15], [-11.18, 7.06, 9.16], [-9.46, 4.41, 9.03], [-11.18, 2.03, 9.21], [-8.41, 5.04, 10.69], [-6.5, 2.62, 10.8], [-8.34, 0.04, 10.76], [-6.55, 7.6, 10.78], [-6.41, 4.52, 10.75], [-8.36, 2.01, 10.76], [-6.6, 9.48, 10.69], [-8.4, 7.12, 10.77], [-11.18, 10.11, 12.34], [-9.28, 7.68, 12.34], [-11.15, 5.11, 12.34], [-9.32, 2.54, 12.34], [-9.19, 9.58, 12.34], [-11.14, 7.07, 12.34], [-9.43, 4.41, 12.34], [-11.18, 2.08, 12.34], [-8.39, 5.05, 13.94], [-6.48, 2.63, 13.94], [-8.35, 0.05, 13.94], [-6.53, 7.6, 13.94], [-6.39, 4.53, 13.94], [-8.35, 2.01, 13.94], [-6.63, 9.47, 13.94], [-8.39, 7.13, 13.94], [-11.18, 10.11, 15.54], [-9.28, 7.68, 15.54], [-11.15, 5.11, 15.54], [-9.32, 2.54, 15.54], [-9.19, 9.58, 15.54], [-11.14, 7.07, 15.54], [-9.43, 4.41, 15.54], [-11.18, 2.08, 15.54], [-8.39, 5.05, 17.14], [-6.48, 2.63, 17.14], [-8.35, 0.05, 17.14], [-6.53, 7.6, 17.14], [-6.39, 4.53, 17.14], [-8.35, 2.01, 17.14], [-6.63, 9.47, 17.14], [-8.39, 7.13, 17.14], [-11.18, 10.11, 18.74], [-9.28, 7.68, 18.74], [-11.15, 5.11, 18.74], [-9.32, 2.54, 18.74], [-9.19, 9.58, 18.74], [-11.14, 7.07, 18.74], [-9.43, 4.41, 18.74], [-11.18, 2.08, 18.74], [-8.4, 5.04, 20.39], [-6.49, 2.63, 20.33], [-8.36, 0.06, 20.33], [-6.54, 7.61, 20.31], [-6.4, 4.53, 20.34], [-8.36, 2.03, 20.34], [-6.63, 9.49, 20.35], [-8.38, 7.11, 20.31], [-0.0, 10.06, 22.0], [-9.29, 7.65, 21.88], [-11.15, 5.05, 21.95], [-9.36, 2.57, 21.91], [-9.2, 9.56, 21.88], [-11.15, 7.01, 21.91], [-9.4, 4.44, 22.07], [-0.01, 2.03, 21.95], [-8.5, 5.05, 23.8], [-6.53, 2.65, 23.49], [-8.41, 0.12, 23.47], [-6.56, 7.66, 23.41], [-6.48, 4.56, 23.54], [-8.4, 2.07, 23.48], [-6.7, 9.51, 23.55], [-8.37, 7.1, 23.44], [-0.29, 9.52, 25.29], [-9.17, 7.8, 24.95], [-0.27, 4.85, 25.23], [-9.48, 2.54, 24.98], [-9.38, 9.64, 24.93], [-11.12, 7.03, 25.09], [-9.59, 4.34, 25.55], [-11.19, 1.7, 25.2], [-0.22, 4.39, 40.45], [-9.55, 5.24, 40.72], [-10.62, 2.66, 39.85], [-8.81, 3.61, 39.68], [-9.91, 6.09, 38.84], [-11.08, 3.68, 37.92], [-1.09, 6.4, 37.0], [-10.31, 7.01, 36.93], [-0.34, 4.67, 36.05], [-9.55, 5.27, 36.01], [-10.75, 2.93, 35.13], [-0.72, 5.54, 34.11], [-9.38, 4.89, 33.23], [-11.13, 3.8, 33.22], [-1.17, 6.56, 32.27], [-10.38, 7.16, 32.27], [-0.39, 4.79, 31.36], [-9.05, 4.08, 30.44], [-10.15, 6.57, 29.53], [-0.87, 5.85, 29.63], [-9.4, 4.88, 28.38], [-0.12, 4.17, 28.7], [-1.24, 6.94, 26.89], [-9.93, 6.24, 26.83], [-3.95, 7.76, 40.45], [-2.09, 8.61, 40.72], [-3.17, 6.03, 39.85], [-1.35, 6.98, 39.68], [-2.46, 9.46, 38.84], [-3.62, 7.06, 37.92], [-4.82, 9.77, 37.0], [-2.86, 0.27, 36.93], [-4.07, 8.04, 36.05], [-2.09, 8.64, 36.01], [-3.3, 6.3, 35.13], [-4.45, 8.91, 34.11], [-1.92, 8.26, 33.23], [-3.68, 7.17, 33.22], [-4.9, 9.93, 32.27], [-2.93, 0.42, 32.27], [-4.09, 8.17, 31.35], [-1.58, 7.58, 30.45], [-2.6, 10.02, 29.54], [-4.43, 8.89, 29.5], [-2.0, 8.31, 28.31], [-3.7, 7.2, 28.34], [-4.98, 9.98, 27.93], [-2.74, 9.67, 26.69], [-0.22, 9.45, 40.45], [-9.55, 0.19, 40.72], [-10.62, 7.72, 39.85], [-8.81, 8.66, 39.68], [-9.91, 1.04, 38.84], [-11.08, 8.74, 37.92], [-1.09, 1.34, 37.0], [-10.31, 1.95, 36.93], [-0.34, 9.72, 36.05], [-9.55, 0.21, 36.01], [-10.75, 7.99, 35.13], [-0.72, 0.48, 34.11], [-9.38, 9.95, 33.23], [-11.13, 8.86, 33.22], [-1.17, 1.51, 32.27], [-10.38, 2.1, 32.27], [-0.38, 9.86, 31.38], [-9.09, 9.25, 30.46], [-10.24, 1.66, 29.56], [-0.86, 0.9, 28.95], [-9.45, -0.04, 28.58], [-0.11, 9.12, 28.49], [-1.19, 1.65, 27.03], [-9.54, 0.62, 26.71], [-3.95, 2.71, 40.45], [-2.1, 3.56, 40.72], [-3.17, 0.98, 39.85], [-1.35, 1.92, 39.68], [-2.46, 4.41, 38.84], [-3.62, 2.0, 37.92], [-4.82, 4.71, 37.0], [-2.86, 5.32, 36.93], [-4.07, 2.98, 36.05], [-2.09, 3.58, 36.01], [-3.3, 1.25, 35.13], [-4.45, 3.85, 34.11], [-1.92, 3.21, 33.23], [-3.68, 2.12, 33.22], [-4.9, 4.88, 32.27], [-2.93, 5.47, 32.27], [-4.13, 3.12, 31.33], [-1.54, 2.31, 30.37], [-2.65, 4.85, 29.53], [-4.55, 4.0, 29.45], [-1.87, 3.22, 28.31], [-3.74, 2.28, 28.45], [-5.0, 4.8, 27.54], [-2.44, 4.63, 26.85], [-7.68, 6.08, 40.45], [-5.82, 6.93, 40.72], [-6.9, 4.35, 39.85], [-5.08, 5.29, 39.68], [-6.19, 7.78, 38.84], [-7.35, 5.37, 37.92], [-8.55, 8.08, 37.0], [-6.58, 8.69, 36.93], [-7.79, 6.35, 36.05], [-5.82, 6.95, 36.01], [-7.03, 4.62, 35.13], [-8.17, 7.22, 34.11], [-5.65, 6.58, 33.23], [-7.4, 5.49, 33.22], [-8.63, 8.25, 32.27], [-6.65, 8.84, 32.27], [-7.84, 6.47, 31.37], [-5.28, 5.76, 30.44], [-6.44, 8.32, 29.63], [-8.34, 7.55, 29.53], [-5.66, 6.58, 28.57], [-7.55, 5.75, 28.69], [-8.55, 8.28, 27.63], [-6.13, 7.4, 26.83], [-7.68, 1.02, 40.45], [-5.82, 1.87, 40.72], [-6.9, 9.4, 39.85], [-5.08, 0.24, 39.68], [-6.19, 2.72, 38.84], [-7.35, 0.31, 37.92], [-8.55, 3.03, 37.0], [-6.58, 3.64, 36.93], [-7.79, 1.3, 36.05], [-5.82, 1.9, 36.01], [-7.03, 9.67, 35.13], [-8.17, 2.17, 34.11], [-5.65, 1.52, 33.23], [-7.4, 0.43, 33.22], [-8.63, 3.19, 32.27], [-6.65, 3.79, 32.27], [-7.88, 1.43, 31.33], [-5.22, 0.69, 30.41], [-6.51, 3.41, 29.58], [-8.3, 2.39, 29.37], [-5.73, 1.71, 28.62], [-7.5, 0.64, 28.42], [-8.54, 3.17, 27.38], [-6.23, 2.46, 26.8]], "largest_force_eV_per_A": 0.088}, "notes_on_the_results": {"warnings": ["The crystals have begun to react or mix, and the values include that. These atoms have lost at least half of their shortest bonds to their own crystal, and are bonded to the other: 1 Mo of Mo₂N (from N to N).", "Relaxation hadn't settled in the joined cell (0.09 eV/Å)."]}, "run_times": ["structure search with the learned potential PET-MAD and D3 (336 atoms): 1,328 s on 16 vCPUs (AMD EPYC).", "r²SCAN+rVV10 potentials and edges of a bulk crystal in our DFT code (8 atoms): 4 s on 16 vCPUs (AMD EPYC).", "HSE06 band edges of a bulk crystal in our DFT code (8 atoms): 8 s on 16 vCPUs (AMD EPYC).", "r²SCAN+rVV10 relaxation of a slab in our DFT code, 11 runs (144 to 336 atoms): 191 to 4,370 s each on 16 vCPUs (AMD EPYC, Intel Xeon).", "r²SCAN+rVV10 single point of a slab in our DFT code, 3 runs (336 atoms): 803 to 1,164 s each on 60 vCPUs (AMD EPYC, Intel Xeon).", "r²SCAN+rVV10 single point of a slab in our DFT code, 4 runs (144 to 192 atoms): 205 to 538 s each on 16 vCPUs (Intel Xeon)."]}